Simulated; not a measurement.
{"property": "how strain changes a point defect's energies", "host": "β-Si3N4", "formula": "Si3N4", "defect": "B on a site of Si paired with C on a site of Si", "symbol": "B_Si–C_Si", "method": "Plane-wave PAW DFT, in a supercell of 168 sites with one k-point away from Γ, Gaussian smearing of 0.01 eV and no symmetry, at 0 K and without vibrations, dispersion or spin–orbit coupling. Each charge starts from its own lowest site, structure and spin, which a search of many sites, rebonded shapes and random moves had found in r²SCAN and HSE06, without strain and with an older build. HSE06 relaxed the atoms to 0.005 eV/Å without strain, and to 0.01 at each strain of the series. DD-r²SCAN and r²SCAN each moved the atoms again, without strain. Each method has its own lattice and elastic constants, and its cutoff's middle is 510 eV in HSE06, 570 eV in DD-r²SCAN and 570 eV in r²SCAN. DD-r²SCAN is a dielectric-dependent global hybrid on r²SCAN, whose 24.8% of exact exchange is the inverse of r²SCAN's optical permittivity. Each relaxed cell was searched for lower electronic states, with an open shell's net spin held. A strained one starts from the unstrained structure and magnetic order, so another form may come lower under strain. Dipoles come from the stress less the perfect supercell's, averaged over the defect's own symmetry. Charged formation energies have Kumagai and Oba's correction, with r²SCAN's static permittivity and its slope in the strain. Their dipoles take the band edge's own slope, in place of the program's estimated offset.", "known_error": "Against measurements, and as a share of their mean size, HSE06 missed the volumes of 12 dopants in Si, Ge, GaAs and diamond by 20% on average, the pressure shifts of 16 levels in Si, Ge, GaAs and InP by 19%, and the traceless dipoles of 6 defects in Si and diamond by 26%, with every clear sign right. Most of those levels' shifts are largely the band's own. No other host was checked, and so no oxide or nitride.", "definitions": "Strain and stress are positive in tension. The conventional cell's a lies along x and its b in the plane of x and y, and tensors are listed as xx, yy, zz, yz, xz and xy. The elastic dipole is minus the formation energy's slope in the strain, with the atoms' chemical potentials fixed. The relaxation volume is that energy's slope in the pressure, where 1 Å³ is 6.24 meV/GPa. It's the crystal's change of volume at a fixed number of sites. An atom's listed neighbours are only its nearest, and may leave out bonds that are over about a tenth longer. A charged defect's values depend on where its electrons go, and have the Fermi level tied to the valence band's top unless they name the conduction band. Where a strain splits either edge, dipoles and slopes take its mean, while the series takes the highest valence state and the lowest conduction one. Under biaxial strain the crystal is a film on the named plane with a free face, and under uniaxial stress a bar along the named direction with free sides, both by linear elasticity. Slopes are for the printed orientation under each equivalent plane or direction. The series takes at each sign the one that lowers the energy most, as if the defect could turn. Each charge is oriented and turned by itself, so the difference of two charges' printed slopes needn't be a level's. The values hold only for the printed form and its copies under the host's symmetry. Any form on an unlike site or along an unlike bond wasn't strained, though it can lie close in energy and have slopes of the other sign.", "notes": ["At the charge -1: In the search this pair lay above its separated parts at every Fermi level, so it isn't bound, and would last only while they can't move.", "By the search it can also take the charge -4, -3 and -2, at which it wasn't strained.", "All the methods share a supercell and k-point that needn't have the host's symmetry. Where an unpaired electron has nearly equal orbitals to choose from, that can pick one or turn the dipole."], "host_crystal": {"space_group": "P6_3/m", "a_b_c_Å": {"HSE06": [7.598, 7.598, 2.903], "DD-r²SCAN": [7.566, 7.566, 2.892], "r²SCAN": [7.605, 7.605, 2.906]}, "volume_per_atom_Å3": {"HSE06": 10.36, "DD-r²SCAN": 10.24, "r²SCAN": 10.4}, "bulk_modulus_GPa": {"HSE06": 257, "DD-r²SCAN": 269, "r²SCAN": 254}, "elastic_constants_in_HSE06_GPa": {"C11": 439, "C12": 199, "C13": 116, "C33": 571, "C44": 109, "C66": 120}, "band_gap_eV": {"HSE06": 5.78, "DD-r²SCAN": 7.01, "r²SCAN": 4.99}, "gap_under_pressure_meV_per_GPa": {"HSE06": 13.8, "DD-r²SCAN": 14.1, "r²SCAN": 14.4}, "dipole_to_add_per_unit_charge_for_the_conduction_band_in_HSE06_eV": [-4.3, -4.3, 21.1, 0.0, 0.0, 0.0]}, "states": [{"charge": 1, "net_spin_μB": 2, "structure_in_HSE06": {"point_group_within_0.04_Å": "m", "in_words": "One C has 3 N at 1.37 to 1.39 Å, and lies 0.69 Å from a site of Si, which in the perfect crystal has 4 neighbours at a mean 1.73 Å. One B has 4 N at 1.55 to 1.61 Å, and lies 0.22 Å from a site of Si, which in the perfect crystal has 4 neighbours at a mean 1.73 Å. The host's other largest moves are N by 0.46 Å, N by 0.34 Å and N by 0.33 Å. The largest moments, in μB, are 1.38 on N.", "nearest_atoms_Å": ["C -1.89 0.28 0.00", "B 1.89 -0.29 0.00", "N -2.62 -0.87 0.00", "N -1.53 0.86 -1.22", "N -1.53 0.86 1.21", "N 1.54 1.23 0.00", "N 2.55 -0.76 -1.34", "N 2.55 -0.76 1.35", "N 0.55 -1.19 0.00"]}, "Bader_charges_and_volumes_in_HSE06": "C +1.44 e and 5.1 Å³; B +2.28 e and 1.6 Å³; the perfect host's N -2.39 e and 15.7 Å³; the perfect host's Si +3.19 e and 3.2 Å³", "elastic_dipole_eV": {"HSE06": [-5.8, -12.7, -33.4, 0.0, 0.0, -4.6], "DD-r²SCAN": [-5.8, -13.0, -34.3, 0.0, 0.0, -4.5], "r²SCAN": [-6.3, -12.2, -32.7, 0.0, 0.0, -4.7]}, "relaxation_volume_Å3": {"HSE06": -10.4, "DD-r²SCAN": -10.2, "r²SCAN": -10.4}, "relaxation_volume_with_the_Fermi_level_at_the_conduction_band_Å3": {"HSE06": -8.2, "DD-r²SCAN": -7.9, "r²SCAN": -8.1}, "slopes_of_the_formation_energy": {"meV_per_%_of_biaxial_strain": {"(0 0 1)": {"HSE06": 49, "DD-r²SCAN": 50, "r²SCAN": 55}}, "meV_per_%_of_strain_under_uniaxial_stress": {"[1 0 0]": {"HSE06": -35, "DD-r²SCAN": -37, "r²SCAN": -26}, "[1 1 0]": {"HSE06": 95, "DD-r²SCAN": 95, "r²SCAN": 94}, "[0 1 0]": {"HSE06": -18, "DD-r²SCAN": -16, "r²SCAN": -20}}}}, {"charge": 0, "net_spin_μB": 1, "structure_in_HSE06": {"point_group_within_0.04_Å": "1", "in_words": "One B has 3 N at 1.56 to 1.57 Å and 1 N at 1.80 Å, and lies on a site of Si, which in the perfect crystal has 4 neighbours at a mean 1.73 Å. One C has 3 N at 1.34 to 1.43 Å, and lies 0.74 Å from a site of Si, which in the perfect crystal has 4 neighbours at a mean 1.73 Å. The host's other largest moves are N by 0.37 Å and N by 0.35 Å. The largest moments, in μB, are 0.67 on N.", "nearest_atoms_Å": ["C 0.80 0.89 0.74", "B -0.80 -0.89 -0.74", "N 0.02 -0.20 0.70", "N 1.20 1.51 -0.45", "N 1.18 1.49 1.98", "N -0.02 -0.46 -2.02", "N -0.91 -2.46 -0.64", "N -2.24 -0.25 -0.69", "N 2.96 -0.51 0.78"]}, "Bader_charges_and_volumes_in_HSE06": "B +2.25 e and 1.8 Å³; C +1.44 e and 4.9 Å³", "elastic_dipole_eV": {"HSE06": [-8.8, -16.4, -32.1, -0.1, 0.3, -7.2], "DD-r²SCAN": [-9.0, -16.5, -32.5, 0.0, 0.4, -7.4], "r²SCAN": [-8.5, -15.6, -31.4, 0.1, 0.5, -7.0]}, "relaxation_volume_Å3": {"HSE06": -11.6, "DD-r²SCAN": -11.2, "r²SCAN": -11.4}, "slopes_of_the_formation_energy": {"meV_per_%_of_biaxial_strain": {"(0 0 1)": {"HSE06": 121, "DD-r²SCAN": 124, "r²SCAN": 116}}, "meV_per_%_of_strain_under_uniaxial_stress": {"[1 0 0]": {"HSE06": -19, "DD-r²SCAN": -17, "r²SCAN": -17}, "[1 1 0]": {"HSE06": 151, "DD-r²SCAN": 153, "r²SCAN": 145}, "[0 1 0]": {"HSE06": -27, "DD-r²SCAN": -28, "r²SCAN": -28}}}}, {"charge": -1, "net_spin_μB": 0, "structure_in_HSE06": {"point_group_within_0.1_Å": "1", "in_words": "One B has 4 N at 1.57 to 1.69 Å, and lies on a site of Si, which in the perfect crystal has 4 neighbours at a mean 1.73 Å. One C has 4 N at 1.51 to 1.57 Å, and lies on a site of Si, which in the perfect crystal has 4 neighbours at a mean 1.73 Å.", "nearest_atoms_Å": ["B 0.01 -0.02 -1.38", "C -0.01 0.02 1.38", "N -0.03 0.82 0.10", "N 1.22 -0.87 1.44", "N -1.24 -0.89 1.43", "N 1.29 -0.92 -1.44", "N -0.02 0.89 2.69", "N -1.29 -0.92 -1.45", "N 0.00 0.92 -2.75"]}, "Bader_charges_and_volumes_in_HSE06": "B +2.24 e and 1.9 Å³; C +1.20 e and 4.4 Å³", "elastic_dipole_eV": {"HSE06": [-28.5, -30.0, -29.2, 0.1, -0.1, 0.8], "DD-r²SCAN": [-29.0, -30.4, -29.5, 0.1, -0.1, 0.8], "r²SCAN": [-27.3, -28.7, -27.8, 0.2, -0.1, 0.8]}, "relaxation_volume_Å3": {"HSE06": -18.3, "DD-r²SCAN": -17.7, "r²SCAN": -17.6}, "relaxation_volume_with_the_Fermi_level_at_the_conduction_band_Å3": {"HSE06": -20.5, "DD-r²SCAN": -19.9, "r²SCAN": -19.9}, "slopes_of_the_formation_energy": {"meV_per_%_of_biaxial_strain": {"(0 0 1)": {"HSE06": 466, "DD-r²SCAN": 475, "r²SCAN": 450}}, "meV_per_%_of_strain_under_uniaxial_stress": {"[1 0 0]": {"HSE06": 124, "DD-r²SCAN": 126, "r²SCAN": 120}, "[1 1 0]": {"HSE06": 129, "DD-r²SCAN": 132, "r²SCAN": 125}, "[0 1 0]": {"HSE06": 150, "DD-r²SCAN": 152, "r²SCAN": 144}}}}], "levels": [{"transition": "(+1/0)", "notes": ["These charges' lowest forms are different centres, on unlike sites, along unlike axes or with their parts exchanged. So this level and its shifts hold only if the defect can move from one to the other."], "above_the_valence_band_eV": {"HSE06": 0.59, "DD-r²SCAN": 1.12, "r²SCAN": 0.04}, "growth_of_its_distance_from_the_valence_band_meV_per_GPa": {"HSE06": -8, "DD-r²SCAN": -7, "r²SCAN": -6}, "growth_of_its_distance_from_the_conduction_band_meV_per_GPa": {"HSE06": 21, "DD-r²SCAN": 21, "r²SCAN": 20}}, {"transition": "(0/-1)", "notes": ["These charges' lowest forms are different centres, on unlike sites, along unlike axes or with their parts exchanged. So this level and its shifts hold only if the defect can move from one to the other."], "above_the_valence_band_eV": {"HSE06": 1.38, "DD-r²SCAN": 2.0, "r²SCAN": 0.94}, "growth_of_its_distance_from_the_valence_band_meV_per_GPa": {"HSE06": -41, "DD-r²SCAN": -40, "r²SCAN": -39}, "growth_of_its_distance_from_the_conduction_band_meV_per_GPa": {"HSE06": 55, "DD-r²SCAN": 54, "r²SCAN": 54}}], "agreement_of_the_methods": "Each of the defect's volumes and slopes has 3 methods. Of the 21 that aren't close to zero, they agree on every sign, and their range is a median 5% of the largest size. They agree on the order of the charges' volumes.", "series_in_HSE06": {"hydrostatic_pressure": {"volume_change_%": [-1.5, 0.0, 1.5], "pressure_GPa": [3.96, 0.0, -3.74], "band_gap_eV": [5.837, 5.784, 5.731], "charge_+1": {"change_in_formation_energy_meV": [-259, 0, 240], "the_same_at_the_conduction_band_meV": [-206, 0, 187], "mean_distance_from_C_to_its_3_nearest_N_Å": [1.38, 1.385, 1.389], "mean_distance_from_B_to_its_4_nearest_N_Å": [1.568, 1.577, 1.585]}, "charge_0": {"change_in_formation_energy_meV": [-290, 0, 269], "mean_distance_from_B_to_its_3_nearest_N_Å": [1.563, 1.568, 1.573], "mean_distance_from_C_to_its_3_nearest_N_Å": [1.388, 1.393, 1.397]}, "charge_-1": {"change_in_formation_energy_meV": [-449, 0, 430], "mean_distance_from_B_to_its_4_nearest_N_Å": [1.616, 1.627, 1.638], "mean_distance_from_C_to_its_4_nearest_N_Å": [1.522, 1.531, 1.539]}, "(+1/0)_between_different_centres_above_the_valence_band_eV": [0.56, 0.591, 0.62], "(0/-1)_between_different_centres_above_the_valence_band_eV": [1.219, 1.377, 1.539]}, "biaxial_strain_on_(0 0 1)": {"strain_%": [-2.0, -1.0, 0.0, 1.0, 2.0], "stress_GPa": [-12.24, -6.02, 0.0, 5.8, 11.34], "volume_change_per_unit_strain": 1.59, "band_gap_eV": [5.433, 5.61, 5.784, 5.918, 5.763], "rise_of_the_valence_top_beyond_its_mean_slope_meV": [2, 1, 0, 1, 4], "charge_+1": {"change_in_formation_energy_meV": [-180, -69, 0, 27, 14], "the_same_at_the_conduction_band_meV": [-531, -243, 0, 161, -7], "mean_distance_from_C_to_its_3_nearest_N_Å": [1.378, 1.381, 1.385, 1.388, 1.391], "mean_distance_from_B_to_its_4_nearest_N_Å": [1.559, 1.568, 1.577, 1.586, 1.596]}, "charge_0": {"change_in_formation_energy_meV": [-320, -141, 0, 102, 166], "mean_distance_from_B_to_its_3_nearest_N_Å": [1.548, 1.558, 1.568, 1.579, 1.591], "mean_distance_from_C_to_its_3_nearest_N_Å": [1.388, 1.39, 1.393, 1.395, 1.398]}, "charge_-1": {"change_in_formation_energy_meV": [-981, -479, 0, 453, 876], "mean_distance_from_B_to_its_4_nearest_N_Å": [1.61, 1.618, 1.627, 1.636, 1.645], "mean_distance_from_C_to_its_4_nearest_N_Å": [1.513, 1.522, 1.531, 1.54, 1.549]}, "(+1/0)_between_different_centres_above_the_valence_band_eV": [0.451, 0.52, 0.591, 0.666, 0.743], "(0/-1)_between_different_centres_above_the_valence_band_eV": [0.716, 1.039, 1.377, 1.728, 2.087]}, "uniaxial_stress_along_[1 0 0]_unless_another_is_named": {"strain_%": [-1.0, 0.0, 1.0], "stress_GPa": [-3.38, 0.0, 3.43], "volume_change_per_unit_strain": 0.46, "band_gap_eV": [5.732, 5.784, 5.831], "charge_+1": {"direction": ["[1 1 0]", null, "[1 0 0]"], "change_in_formation_energy_meV": [-93, 0, -41], "the_same_at_the_conduction_band_meV": [-145, 0, 6], "mean_distance_from_C_to_its_3_nearest_N_Å": [1.382, 1.385, 1.384], "mean_distance_from_B_to_its_4_nearest_N_Å": [1.574, 1.577, 1.579]}, "charge_0": {"direction": ["[1 1 0]", null, "[0 1 0]"], "change_in_formation_energy_meV": [-151, 0, -32], "mean_distance_from_B_to_its_3_nearest_N_Å": [1.568, 1.568, 1.574], "mean_distance_from_C_to_its_3_nearest_N_Å": [1.39, 1.393, 1.393]}, "charge_-1": {"direction": ["[0 1 0]", null, "[1 0 0]"], "change_in_formation_energy_meV": [-152, 0, 123], "mean_distance_from_B_to_its_4_nearest_N_Å": [1.624, 1.627, 1.629], "mean_distance_from_C_to_its_4_nearest_N_Å": [1.528, 1.531, 1.533]}, "(+1/0)_between_different_centres_above_the_valence_band_eV": [0.534, 0.591, 0.6], "(0/-1)_between_different_centres_above_the_valence_band_eV": [1.376, 1.377, 1.532]}}, "run_times": ["HSE06 relaxation and search for lower states of the perfect supercell, in the DFT code (168 atoms): 25 s on one H200.", "HSE06 relaxation and search for lower states, in the DFT code, 3 runs (168 atoms): 24 to 27 s each on one H100.", "HSE06 relaxations and searches for lower states under strain of the perfect supercell, in the DFT code, 4 runs (168 atoms): 36 to 72 s each on one H200.", "HSE06 relaxations and searches for lower states under strain of the perfect supercell, in the DFT code (168 atoms): 38 s on one H100.", "HSE06 relaxations and searches for lower states under strain, in the DFT code, 3 runs (168 atoms): 137 to 212 s each on one H100.", "DD-r²SCAN relaxation and search for lower states of the perfect supercell, in the DFT code (168 atoms): 33 s on one H100.", "DD-r²SCAN relaxation and search for lower states, in the DFT code, 3 runs (168 atoms): 31 to 37 s each on one H100.", "r²SCAN relaxation and search for lower states of the perfect supercell, in the DFT code (168 atoms): 95 s on 8 vCPUs (AMD EPYC).", "r²SCAN relaxation and search for lower states, in the DFT code, 3 runs (168 atoms): 133 to 219 s each on 8 vCPUs (Intel Xeon)."]}